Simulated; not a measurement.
{"formula": "SrY12Ni6", "space_group": "Im-3", "property": "Bader charges", "method": {"name": "r²SCAN, with Bader's analysis of the density", "program": "our DFT code", "known_error": "In our tests on over 100 crystals, our DFT code's and VASP's mean charges of an element differed by 0.01 e in the median, and by about 0.3 e at most, in perchlorates, where our DFT code's match a calculation with all the electrons."}, "notes": ["A Bader charge is not an oxidation state: in a salt it's usually smaller, and in an alloy it also counts how the atoms share the space.", "Our own script averages the atoms' charges, and gives any maximum of the density on a bond between two like atoms of a non-metal or metalloid to those atoms.", "Electrons between the atoms, as in an electride, count as an atom's unless the density has a maximum there."], "structure": {"cell": {"a": 9.988}, "sites": [["Y", "24g", 0, 0.1874, 0.3182], ["Sr", "2a", 0, 0, 0], ["Ni", "12e", 0.1207, 0, 0.5]], "relaxed_in": "r²SCAN", "starting_structure": "a guess, made by putting other elements into a known structure and scaling its cell"}, "values": {"mean_charges_e": {"Sr": 0.69, "Y": 0.93, "Ni": -1.99}, "mean_basin_volumes_Å3": {"Y": 25.2, "Sr": 26.9, "Ni": 28.2}}, "ground_state": {"method": "r²SCAN", "program": "our DFT code", "energy_above_hull_meV_per_atom": 76, "magnetic_order": "none"}, "run_times": {"this_property": ["Our DFT code, r²SCAN single point with Bader charges (19 atoms, 6×6×6 k-mesh): 12 s on 16 vCPUs (AMD EPYC)."]}}